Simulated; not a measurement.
{"property": "segregation of a dopant, solute or vacancy to a planar fault", "host": "Ag", "host_structure": "fcc", "fault": "top of the slip by 1/6[1 1 -2] on (1 1 1)", "guest": "Be on a site of Ag", "series": ["Guests on sites of Ag at the top of the slip by 1/6[1 1 -2] on (1 1 1) in fcc Ag"], "definition": "A segregation energy is that of the cell with the guest at a site, less that with it at the reference, 10.7 Å from the fault's middle. A negative one means that the fault binds the guest. The crystal has slipped by 0.52 of the vector, where its energy is highest, so a negative one lowers the barrier to slip.", "method": "r²SCAN, with plane waves and PAW, in a fixed periodic cell of 108 sites, in which the faults lie 21 Å apart and the guest 10.1 Å from its images. The learned potential PET-MAD, which knows no charge, relaxed 15 starts, with the guest or its neighbours pushed off each site. r²SCAN relaxed every atom, from each ideal site, keeping each start's symmetry, with each atomic plane's centre held sideways. The plane waves faded out smoothly about a cutoff of 420 eV, with Gaussian smearing of 0.2 eV, and energies are taken to zero width. It was relaxed on 4×4×1 k-points, and its energy is on 6×6×2. The DFT code's search for lower electronic states ran on each final structure, on the coarser mesh, and included magnetic ones. PBEsol and RPBE repeated the main sites as single points on r²SCAN's structures, at 330 and 330 eV. The structures were scaled by 0.988 for PBEsol and 1.026 for RPBE, which brings the pure host to that functional's own volume. There is no spin–orbit coupling, and no vibration or temperature. Neighbours are listed out to 3.54 Å, or to 1.22 times the nearest one's distance if that is more.", "known_errors": "These segregation energies haven't been checked against measurements. Wider or longer cells, or denser k-meshes, moved the energies of ten substitutional solutes in nonmagnetic elemental metals by 0.005 eV (5%) on average, and at most by 0.02. Larger cells weren't tried in compounds. A search with three times the starts and no symmetry changed one of 13 cases drawn at random, none of them an interstitial, by over 0.01 eV. That was Ni in TiN, by 0.06, which can leave its site in several directions. A metal's expansion is an estimate, corrected by the finer mesh's stress and a guessed stiffness, and can differ by 0.05 Å from its relaxed structure's.", "segregation_energy_on_the_site_nearest_the_fault's_middle_eV": {"r2SCAN": -0.021, "PBEsol": -0.031, "RPBE": -0.032}, "agreement": "The methods agree on the sign. They span 0.011, or 39% of their mean size.", "sites": [{"height_ang": -1.22, "segregation_energy_eV": {"r2SCAN": -0.021, "PBEsol": -0.031, "RPBE": -0.032}, "r2SCAN": {"without_the_guest": {"neighbours_ang": "2 Ag at 2.839, 9 Ag at 2.904, 1 Ag at 3.479, 1 Ag at 3.527", "bader_charge_e": 0.0}, "neighbours_ang": "3 Ag at 2.747, 2 Ag at 2.762, 2 Ag at 2.797, 2 Ag at 2.805, 2 Ag at 2.904", "move_off_the_site_ang": 0.1, "bader_charge_e": 0.78, "segregation_on_the_coarser_mesh_eV": -0.035}}, {"height_ang": -3.59, "segregation_energy_eV": {"r2SCAN": 0.006, "PBEsol": 0.0, "RPBE": 0.003}, "r2SCAN": {"without_the_guest": {"neighbours_ang": "12 Ag at 2.903", "bader_charge_e": 0.0}, "neighbours_ang": "6 Ag at 2.833, 6 Ag at 2.842", "move_off_the_site_ang": 0.0, "bader_charge_e": 0.74, "segregation_on_the_coarser_mesh_eV": -0.002}}, {"height_ang": -5.96, "segregation_energy_eV": {"r2SCAN": 0.004}, "r2SCAN": {"without_the_guest": {"neighbours_ang": "12 Ag at 2.903", "bader_charge_e": 0.0}, "neighbours_ang": "6 Ag at 2.834, 6 Ag at 2.843", "move_off_the_site_ang": 0.0, "bader_charge_e": 0.74, "segregation_on_the_coarser_mesh_eV": 0.006}}, {"height_ang": -8.33, "segregation_energy_eV": {"r2SCAN": 0.002}, "r2SCAN": {"without_the_guest": {"neighbours_ang": "12 Ag at 2.903", "bader_charge_e": 0.0}, "neighbours_ang": "6 Ag at 2.834, 6 Ag at 2.843", "move_off_the_site_ang": 0.0, "bader_charge_e": 0.74, "segregation_on_the_coarser_mesh_eV": 0.005}}, {"height_ang": -10.7, "role": "the reference", "stands_at_eV": 0.0, "r2SCAN": {"without_the_guest": {"neighbours_ang": "12 Ag at 2.903", "bader_charge_e": 0.0}, "neighbours_ang": "6 Ag at 2.834, 6 Ag at 2.843", "move_off_the_site_ang": 0.0, "bader_charge_e": 0.74}}], "change_in_the_fault's_energy_for_each_percent_of_those_sites_mJ_per_m2": {"about": "It's an estimate for dilute guests spread at random, with no segregation. One part sums the energies on the 6 atomic planes of Ag nearest the fault, and is uncertain by about 0.7, from the reference alone. The other is from the fault's own stress, as each per cent changes the lattice by −0.134%, taken as alike along all axes.", "r2SCAN": -1.4, "its_parts": {"from_the_sites": -0.5, "from_the_lattice": -1.0}}, "relaxation_volume_at_the_reference_from_the_cell's_pressure_r2SCAN_ang3": -7.0, "clean_fault_r2SCAN": {"energy_mJ_per_m2": 103, "expansion_along_the_normal_ang": 0.07, "volume_for_each_site_ang3": 17.36}, "perfect_crystal_r2SCAN": {"space_group": "Fm-3m (225)", "unstrained_cell_to_which_the_indices_refer": {"a_ang": 4.105, "b_ang": 4.105, "c_ang": 4.105, "alpha": 90.0, "beta": 90.0, "gamma": 90.0}, "bulk_modulus_at_fixed_shape_and_sites_GPa": 103}, "structures_r2SCAN": {"about": "The atoms are those nearest the guest, in Å from it, with z along the fault's normal.", "cell_ang": [[8.708, -5.028, 0.0], [0.0, 10.055, 0.0], [0.755, 0.436, 21.407]], "at_a_height_of_-1.22_ang": ["Be 0.000 0.000 0.000", "Ag -1.413 -0.816 -2.210", "Ag 0.730 -1.187 2.368", "Ag -0.663 1.226 2.368", "Ag 1.425 -0.819 -2.220", "Ag 0.004 1.643 -2.220", "Ag -1.375 -2.433 0.123", "Ag -2.795 0.025 0.123", "Ag 1.390 2.433 0.129", "Ag 2.802 -0.012 0.129", "Ag 1.450 -2.515 0.055", "Ag -1.453 2.513 0.055", "Ag -2.168 -1.252 2.563", "Ag 2.232 1.288 2.569", "Ag 2.916 1.684 -2.243", "Ag -0.002 -3.365 -2.282", "Ag -2.915 1.681 -2.282", "Ag -0.701 -3.754 2.537", "Ag -3.601 1.270 2.537", "Ag 3.666 -1.239 2.540", "Ag 0.760 3.794 2.540", "Ag 1.457 0.841 -4.618", "Ag 0.004 -1.670 -4.626", "Ag -1.444 0.839 -4.626", "Ag -0.681 -0.393 4.859", "Ag -4.333 -0.833 -2.245", "Ag -2.888 -3.336 -2.245", "Ag 2.902 -3.359 -2.274", "Ag -1.458 4.193 -2.274", "Ag 2.198 -3.732 2.518"], "at_the_reference": ["Be 0.000 0.000 0.000", "Ag 1.418 0.818 2.312", "Ag -1.418 -0.818 -2.312", "Ag 0.000 -1.638 2.313", "Ag 1.418 -0.818 -2.313", "Ag -1.418 0.818 2.313", "Ag 0.000 1.638 -2.313", "Ag 1.421 -2.461 0.000", "Ag -1.421 2.461 0.000", "Ag 1.421 2.462 0.000", "Ag 2.843 0.000 0.000", "Ag -1.421 -2.462 0.000", "Ag -2.843 0.000 0.000", "Ag 2.912 1.681 -2.371", "Ag -2.912 -1.681 2.371", "Ag 0.000 -3.362 -2.371", "Ag 2.912 -1.681 2.371", "Ag -2.912 1.681 -2.371", "Ag 0.000 3.362 2.371", "Ag 1.449 0.837 -4.723", "Ag -1.449 -0.837 4.723", "Ag 1.449 -0.837 4.724", "Ag 0.000 -1.673 -4.724", "Ag 0.000 1.673 4.724", "Ag -1.449 0.837 -4.724", "Ag 2.893 3.346 2.359", "Ag -4.344 -0.832 -2.359", "Ag 4.344 0.832 2.359", "Ag -2.893 -3.346 -2.359", "Ag 1.451 -4.178 2.359"]}, "run_times": ["r²SCAN relaxation of the perfect crystal, in the DFT code (1 atoms): 11 s on 8 vCPUs (AMD EPYC).", "r²SCAN single points of the perfect crystal, in the DFT code (9 atoms): 43 s on 8 vCPUs (AMD EPYC).", "r²SCAN relaxations and single points along a slip, in the DFT code, 2 runs (9 atoms): 97 to 761 s each on 16 vCPUs (AMD EPYC).", "a search of a guest's sites and forms on the learned potential PET-MAD (108 atoms): 42 s on 16 vCPUs (AMD EPYC).", "r²SCAN runs of the wide cell without a guest, in the DFT code, 2 runs (108 atoms): 109 to 490 s each on 16 vCPUs (AMD EPYC, AMD EPYC 9755).", "r²SCAN relaxation and single point of a guest at one site, in the DFT code, 5 runs (108 atoms): 1,083 to 5,972 s each on 16 vCPUs (AMD EPYC, Intel Xeon, Intel Xeon 6975P-C).", "PBEsol search for the perfect crystal's volume, in the DFT code (1 atoms): 5 s on 8 vCPUs (AMD EPYC).", "PBEsol single points on r²SCAN's structures, in the DFT code, 3 runs (108 atoms): 218 to 610 s each on 16 vCPUs (AMD EPYC).", "RPBE search for the perfect crystal's volume, in the DFT code (1 atoms): 6 s on 8 vCPUs (AMD EPYC).", "RPBE single points on r²SCAN's structures, in the DFT code, 3 runs (108 atoms): 353 to 437 s each on 16 vCPUs (AMD EPYC, AMD EPYC 9755, Intel Xeon)."]}